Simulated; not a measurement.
{"formula": "NaGdP2S6", "space_group": "P-1", "property": "band gap", "method": {"name": "HSE06, without phonons or spin–orbit coupling", "program": "dft", "known_error": "In our tests on 150 semiconductors to which it gave 1 to 4 eV, HSE06 missed the measured gap by 0.3 eV on average, and was up to about 1 eV too narrow in ionic ones."}, "notes": ["The least direct gap is taken within one spin.", "HSE06 with spin–orbit coupling isn't set up here for magnets.", "Coordinates of k are in the reciprocal axes of the conventional cell.", "The remaining notes are on the crystal's structure and ground state.", "r²SCAN can choose the wrong magnetic order, or give one to a crystal that really has none."], "caution": "The crystal's structure or ground state is in some doubt; see the notes after the results.", "structure": {"cell": {"a": 6.966, "b": 7.205, "c": 9.188, "alpha": 87.2, "beta": 87.83, "gamma": 87.68}, "sites": [["Na", "2i", 0.0291, 0.1011, 0.2228], ["Gd", "2i", 0.4798, 0.6187, 0.2491], ["P", "2i", 0.1464, 0.5394, 0.5296], ["P", "2i", 0.4347, 0.8928, 0.9358], ["S", "2i", 0.1425, 0.5353, 0.7498], ["S", "2i", 0.1941, 0.7881, 0.4298], ["S", "2i", 0.2071, 0.8023, 0.0596], ["S", "2i", 0.3316, 0.3372, 0.4542], ["S", "2i", 0.3572, 0.3154, 0.0617], ["S", "2i", 0.3732, 0.0164, 0.7415]], "relaxed_in": "r²SCAN", "starting_structure": "a guess, made by putting other elements into another crystal's structure, and relaxing or resizing it with learned potentials"}, "values": {"band_gap_eV": 3.49, "gap_type": "indirect, but nearly direct", "valence_top_at": "zone-boundary point k = (0.5, 0.5, 0)", "conduction_bottom_at": "zone-boundary point k = (0.5, 0, 0.5)", "least_direct_gap_eV": 3.51, "least_direct_gap_at": "zone-boundary point k = (0.5, 0, 0.5)", "band_gap_with_spin_orbit_eV": null}, "ground_state": {"method": "r²SCAN", "program": "dft", "energy_above_hull_meV_per_atom": 0, "band_gap_eV": 2.56, "magnetic_order": "ferromagnetic", "kind_of_order_is_decided_in_this_method": false}, "notes_on_the_results": {"notes": ["Both edges belong to the majority spin.", "The remaining notes are on the crystal's structure and ground state.", "The magnetic order is undecided, since the lowest states are too close to rank with confidence."]}, "run_times": {"this_property": ["HSE06 single point with band energies (20 atoms, 18 k-points, bands at 9 k-points, spin-polarised): 88 s on 16 vCPUs (Intel Xeon)."]}}